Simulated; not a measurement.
{"formula": "Gd3AgO6", "space_group": "P-1", "property": "magnetic ground state among collinear orders", "method": {"name": "r²SCAN", "program": "dft", "known_error": "On compounds whose moments are Gd's in our tests, it told rightly whether a magnet has a net moment or is an antiferromagnet in 74 of 88, and gave a net moment to 14 of the 68 antiferromagnets. Its competing phases and elements may have used any of our builds. Put on one zero, their energies agreed within 0.13 meV per atom in nine of ten, but about one magnetic run in fifty ended in another state."}, "notes": ["The moments are spins alone, and a site's is that within a sphere whose radius is about 0.4 of its atom's shortest bond.", "A label such as Gd1 counts that element's sites, in the structure's order.", "The gap in r²SCAN is typically 20 to 30% too narrow, by our tests."], "caution": "Some of these results are doubtful; see the notes after them.", "structure": {"cell": {"a": 3.647, "b": 5.594, "c": 7.064, "alpha": 90.5, "beta": 102.93, "gamma": 91.21}, "sites": [["Ag", "1a", 0, 0, 0], ["Gd", "1b", 0, 0, 0.5], ["Gd", "2i", 0.3876, 0.4698, 0.234], ["O", "2i", 0.1293, 0.7973, 0.7916], ["O", "2i", 0.1611, 0.3064, 0.8884], ["O", "2i", 0.4802, 0.7435, 0.4754]], "relaxed_in": "r²SCAN", "starting_structure": "a guess, made by putting other elements into another crystal's structure, and relaxing or resizing it with learned potentials"}, "values": {"magnetic_order": "antiferromagnetic", "kind_of_order_is_decided_in_this_method": true, "net_moment_μB_per_formula_unit": 0.0, "site_moments_μB": {"Gd1": [6.86, -6.86], "Gd2": [6.84, -6.84]}, "list_of_orders": [{"order": "the ground state's order (spins opposed in all of the Gd2–Gd2 pairs at 3.60 Å, all of the Gd1–Gd1 pairs at 3.65 Å, all of the Gd2–Gd2 pairs at 3.67 Å, all of the Gd1–Gd2 pairs at 3.68 Å and none at 3.73 Å)", "energy_meV_per_magnetic_atom": -3.7}, {"order": "spins opposed in none of the Gd2–Gd2 pairs at 3.60 Å, all of the Gd1–Gd1 pairs at 3.65 Å, all of the Gd2–Gd2 pairs at 3.67 Å, all of the Gd1–Gd2 pairs at 3.68 Å and none at 3.73 Å", "energy_meV_per_magnetic_atom": -3.6}, {"order": "spins opposed in all of the Gd2–Gd2 pairs at 3.60 Å, all of the Gd1–Gd1 pairs at 3.65 Å, all of the Gd2–Gd2 pairs at 3.67 Å, none of the Gd1–Gd2 pairs at 3.68 Å and all at 3.73 Å", "energy_meV_per_magnetic_atom": -3.5}, {"order": "parallel spins", "energy_meV_per_magnetic_atom": 0}]}, "ground_state": {"method": "r²SCAN", "program": "dft", "energy_above_hull_meV_per_atom": 0}, "notes_on_the_results": {"notes": ["By their coarse meshes of k-points, the list's energies can be several meV off.", "Spins are opposed in all of the Gd2–Gd2 pairs at 3.60 Å and in all of the Gd1–Gd1 pairs at 3.65 Å. The spins form alternating (1 0 −2) layers, 2.8 Å apart.", "This is the lowest state found from 17 collinear starts. The list's distances and energies, per Gd, are from rougher runs with fewer k-points, on the structure relaxed from parallel spins. With the full k-points, and relaxed only where that promised a gain, this state lies 3.7 meV per Gd below parallel spins. Relaxing this order promised next to no gain, so its structure is the one to which the parallel start relaxed. The list leaves out further states, from −3.3 up."]}}